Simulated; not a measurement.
{"formula": "Li8Cu5O10", "space_group": "Cm", "property": "magnetic ground state among collinear orders", "method": {"name": "r²SCAN", "program": "dft", "known_error": "On insulators without a U in our tests, it told rightly whether a magnet has a net moment or is an antiferromagnet in 124 of 135, missed measured ordered moments by 0.4 μB on average, and gave an order to 9 of 22 that really have none. Its competing phases and elements may have used any of our builds. Put on one zero, their energies agreed within 0.13 meV per atom in nine of ten, but about one magnetic run in fifty ended in another state."}, "notes": ["The moments are spins alone, and a site's is that within a sphere whose radius is about 0.4 of its atom's shortest bond.", "A label such as Cu1 counts that element's sites, in the structure's order."], "caution": "Some of these results are doubtful; see the notes after them.", "values": {"magnetic_order": "antiferromagnetic", "kind_of_order_is_decided_in_this_method": true, "net_moment_μB_per_formula_unit": 0.0, "site_moments_μB": {"Cu1": [0.62, -0.62], "Cu3": [0.59, -0.59], "O1": [0.13, -0.13], "O2": [0.14, -0.14], "O3": [0.09, -0.09], "O4": [0.1, -0.1], "O5": [0.09, -0.09], "O6": [0.08, -0.08]}, "list_of_orders": [{"order": "spins opposed in none of the Cu3–Cu3 pairs at 2.68 Å, none of the Cu1–Cu3 pairs at 3.58 Å, all at 5.07 Å, all of the Cu3–Cu3 pairs at 5.26 Å and all at 5.29 Å", "energy_meV_per_magnetic_atom": -11.7}, {"order": "the ground state's order (spins opposed in none of the Cu3–Cu3 pairs at 2.68 Å, all of the Cu1–Cu3 pairs at 3.58 Å, none at 5.07 Å, all of the Cu3–Cu3 pairs at 5.26 Å and none at 5.29 Å)", "energy_meV_per_magnetic_atom": -11.5}, {"order": "spins opposed in none of the Cu3–Cu3 pairs at 2.68 Å, all of the Cu1–Cu3 pairs at 3.58 Å, all at 5.07 Å, none of the Cu3–Cu3 pairs at 5.26 Å and none at 5.29 Å", "energy_meV_per_magnetic_atom": -7.4}, {"order": "spins opposed in all of the Cu3–Cu3 pairs at 2.68 Å, half of the Cu1–Cu3 pairs at 3.58 Å, half at 5.07 Å, all of the Cu3–Cu3 pairs at 5.26 Å and none at 5.29 Å", "energy_meV_per_magnetic_atom": -5.6}, {"order": "parallel spins", "energy_meV_per_magnetic_atom": 0}]}, "structure": {"cell": {"a": 6.606, "b": 13.605, "c": 5.259, "beta": 108.77}, "sites": [["Li", "2a", 0, 0, 0], ["Li", "2a", 0.4243, 0, 0.9548], ["Li", "4b", 0.1107, 0.1192, 0.7404], ["Li", "4b", 0.183, 0.3834, 0.7836], ["Li", "4b", 0.4256, 0.2252, 0.9271], ["Cu", "2a", 0.3192, 0, 0.4045], ["Cu", "4b", 0.2968, 0.1999, 0.3653], ["Cu", "4b", 0.2989, 0.4019, 0.3305], ["O", "2a", 0.7317, 0, 0.055], ["O", "2a", 0.9156, 0, 0.6091], ["O", "4b", 0.229, 0.2898, 0.0928], ["O", "4b", 0.2434, 0.0974, 0.1242], ["O", "4b", 0.3526, 0.3034, 0.601], ["O", "4b", 0.3714, 0.111, 0.6466]], "relaxed_in": "r²SCAN", "starting_structure": "a guess, made by putting other elements into another crystal's structure, and relaxing or resizing it with learned potentials"}, "ground_state": {"method": "r²SCAN", "program": "dft", "energy_above_hull_meV_per_atom": 28}, "notes_on_the_results": {"notes": ["By their coarse meshes of k-points, the list's energies can be several meV off.", "Spins are parallel out to 2.67 Å, and opposed in all of the Cu1–Cu3 pairs at 3.57 Å and in all at 3.59 Å.", "This is the lowest state found from 11 collinear starts. The list's distances and energies, per magnetic atom, are from rougher runs with fewer k-points, on the structure relaxed from parallel spins. With the two compared states relaxed and with the full k-points, this state lies 13.9 meV per magnetic atom below parallel spins. The order that is lowest in the list has no final run to set against this one, so the pattern of the opposed spins is in doubt. The list leaves out further states, from −5.8 up. In the list, the states at −7.4 and 0 are metals. The atoms that count as magnetic here are 3/5 of the Cu.", "Without a U, the gap in r²SCAN of a compound with moments on an open d shell can be several times too narrow."]}}